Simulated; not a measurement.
{"material": "amorphous Al₆₆Si₂₄Ta₁₀ oxide", "family": "silicate, aluminate and oxynitride glasses", "design": {"Al": 66, "Mg": 0, "Sr": 0, "La": 0, "Y": 0, "Sc": 0, "Ta": 10, "Ti": 0, "nitrogen": 0}, "nominal_atomic_percent": {"Al": 24.27, "Si": 8.82, "Ta": 3.68, "O": 63.23}, "method": "One small cell of this glass, which a learned potential quenched from the melt. r²SCAN in the DFT code relaxed the atoms without spin, in a cell whose volume the potential had set, and HSE06 was run on the result. A gap lies between a cell's highest filled and lowest empty levels at Γ, so tail and defect states count. The formation energy is from the elements' crystals and O₂ and N₂ molecules, with no correction. The quench is many orders of magnitude faster than any real melt's, and the glass has no hydrogen or pores, so a deposited film may be denser or lighter. This composition may crystallise or unmix when it is really melted.", "check_against_measurements": "None of these values has been checked against measurements.", "atoms_in_the_cell": {"Al": 19, "O": 50, "Si": 7, "Ta": 3}, "shows_crystalline_order": false, "formation_energy_ev_per_atom": -3.04, "r2scan_gap_ev": 4.401, "hse06_gap_ev": 5.617, "relaxation": {"converged": true, "steps": 6, "energy_change_ev": -0.089, "largest_force_left_ev_per_angstrom": 0.058}, "structure_from_the_learned_potential": {"cubic_cell_side_angstrom": 10.06, "positions_angstrom": {"Al": [[2.944, 8.283, 9.151], [6.78, 3.521, 0.145], [0.899, 1.331, 5.333], [9.941, 7.719, 0.582], [1.173, 2.996, 0.814], [2.965, 3.642, 6.224], [1.968, 6.254, 1.448], [2.565, 3.571, 3.159], [9.558, 2.154, 3.168], [4.714, 7.22, 6.308], [9.526, 5.649, 3.232], [3.584, 6.02, 4.092], [2.688, 8.586, 3.962], [6.494, 7.211, 3.67], [7.733, 0.259, 4.347], [8.938, 0.926, 7.564], [5.692, 8.043, 0.652], [4.984, 5.31, 1.458], [5.588, 0.512, 9.807]], "O": [[9.041, 0.411, 9.193], [3.267, 9.821, 2.867], [3.674, 7.143, 7.954], [1.031, 3.27, 9.182], [7.867, 1.192, 2.735], [7.794, 4.498, 9.162], [8.904, 3.858, 3.203], [5.297, 6.422, 4.71], [7.742, 0.135, 6.55], [9.457, 9.144, 1.436], [0.142, 6.018, 4.745], [4.004, 4.775, 2.774], [5.76, 5.88, 7.335], [6.098, 6.752, 9.598], [2.57, 7.08, 2.936], [8.429, 6.369, 6.735], [4.159, 2.163, 3.504], [9.84, 2.032, 1.389], [5.53, 8.717, 6.452], [4.382, 8.944, 9.955], [6.786, 9.414, 0.556], [9.319, 1.108, 4.62], [2.71, 4.573, 4.77], [6.445, 3.407, 4.285], [1.215, 2.415, 3.887], [6.03, 0.95, 5.125], [5.616, 0.759, 8.048], [9.154, 2.647, 7.395], [0.667, 7.657, 6.712], [6.624, 4.28, 1.783], [3.242, 4.43, 7.739], [0.313, 0.309, 6.798], [1.819, 9.665, 5.161], [3.579, 6.017, 0.425], [7.002, 1.832, 0.077], [3.247, 7.487, 5.258], [2.515, 2.204, 1.685], [1.523, 2.644, 6.555], [7.69, 5.859, 3.521], [2.339, 9.34, 7.927], [1.54, 4.462, 1.846], [0.491, 4.975, 7.205], [5.178, 4.207, 9.942], [5.653, 6.986, 2.068], [1.618, 7.601, 0.14], [4.43, 2.771, 5.992], [7.266, 8.702, 3.966], [8.818, 7.186, 9.397], [0.062, 6.472, 1.826], [4.754, 1.207, 1.087]], "Si": [[3.669, 1.165, 2.221], [1.351, 9.114, 6.708], [10.018, 6.242, 6.312], [6.114, 0.1, 6.685], [7.307, 4.271, 3.253], [0.478, 3.398, 7.679], [5.259, 2.365, 4.718]], "Ta": [[8.415, 0.541, 0.889], [4.367, 5.49, 8.692], [7.578, 6.175, 8.44]]}}, "structure_relaxed_by_dft": {"cubic_cell_side_angstrom": 10.06, "positions_angstrom": {"Al": [[2.948, 8.294, 9.156], [6.774, 3.517, 0.139], [0.882, 1.325, 5.331], [9.928, 7.716, 0.593], [1.188, 2.983, 0.808], [2.963, 3.637, 6.214], [1.984, 6.264, 1.433], [2.575, 3.554, 3.15], [9.548, 2.135, 3.166], [4.704, 7.228, 6.3], [9.52, 5.646, 3.248], [3.585, 6.013, 4.08], [2.69, 8.579, 3.978], [6.496, 7.21, 3.652], [7.732, 0.259, 4.319], [8.945, 0.933, 7.583], [5.695, 8.057, 0.626], [4.985, 5.306, 1.436], [5.591, 0.535, 9.809]], "O": [[9.1, 0.418, 9.212], [3.277, 9.804, 2.871], [3.674, 7.149, 7.966], [1.033, 3.28, 9.181], [7.876, 1.209, 2.733], [7.812, 4.523, 9.184], [8.908, 3.851, 3.224], [5.283, 6.452, 4.688], [7.742, 0.109, 6.606], [9.404, 9.131, 1.45], [0.143, 6.014, 4.757], [4.014, 4.765, 2.764], [5.736, 5.835, 7.305], [6.08, 6.794, 9.526], [2.584, 7.076, 2.935], [8.408, 6.376, 6.731], [4.156, 2.147, 3.527], [9.851, 2.021, 1.384], [5.544, 8.707, 6.466], [4.374, 8.968, 9.963], [6.801, 9.427, 0.532], [9.311, 1.1, 4.623], [2.712, 4.563, 4.755], [6.436, 3.409, 4.302], [1.21, 2.405, 3.88], [6.042, 0.944, 5.138], [5.582, 0.763, 8.051], [9.146, 2.653, 7.408], [0.641, 7.66, 6.726], [6.636, 4.261, 1.791], [3.235, 4.446, 7.723], [0.319, 0.321, 6.804], [1.811, 9.664, 5.163], [3.588, 6.033, 0.421], [7.012, 1.836, 0.026], [3.219, 7.465, 5.278], [2.534, 2.193, 1.69], [1.518, 2.652, 6.549], [7.688, 5.847, 3.536], [2.325, 9.341, 7.931], [1.551, 4.455, 1.841], [0.476, 4.984, 7.21], [5.185, 4.23, 9.938], [5.677, 6.974, 2.033], [1.604, 7.614, 0.15], [4.437, 2.771, 6.003], [7.266, 8.703, 3.94], [8.809, 7.183, 9.403], [0.066, 6.471, 1.84], [4.789, 1.209, 1.122]], "Si": [[3.684, 1.156, 2.229], [1.34, 9.116, 6.711], [9.991, 6.249, 6.322], [6.125, 0.09, 6.714], [7.309, 4.256, 3.263], [0.475, 3.407, 7.675], [5.261, 2.353, 4.731]], "Ta": [[8.422, 0.545, 0.877], [4.372, 5.504, 8.656], [7.581, 6.183, 8.449]]}}, "run_times": ["a learned potential's quench at 7 K/ps in LAMMPS, 4 melts to a run, 4 runs (400 to 402 atoms): 3,631 to 4,289 s each on 4 vCPUs (AMD EPYC).", "a learned potential's quench of 6 small cells in LAMMPS (79 atoms): 223 s on 4 vCPUs (AMD EPYC).", "r²SCAN relaxation, 6 runs (79 atoms): 27 to 68 s each on 16 vCPUs (AMD EPYC).", "r²SCAN single point, 6 runs (79 atoms): 6 to 11 s each on 16 vCPUs (AMD EPYC, Intel Xeon).", "HSE06 single point, 6 runs (79 atoms): 13 to 36 s each on 16 vCPUs (AMD EPYC, Intel Xeon)."]}